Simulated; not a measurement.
{"formula": "K(O2)4", "space_group": "P1", "property": "effective masses", "method": {"name": "r²SCAN without spin–orbit coupling or phonons, as the bare bands' conductivity masses, averaged over each edge's carriers at 300 K", "program": "The DFT code and BoltzTraP2 26.3.1"}, "notes": ["A carrier's mass is the harmonic mean over directions.", "The distance to the next band is the least at one k-point, among the states within 0.1 eV of the edge.", "A density-of-states mass is that of one band with both spins which would hold as many carriers.", "The moments are held in their order, which a real crystal may have lost at 300 K. Another order, even of nearly the same energy, can halve or double a heavy mass.", "Values are capped at 50 mₑ. A heavier mass is only rough, and the interpolation's noise can make it far too light.", "Coordinates of k are in the reciprocal axes of the conventional cell.", "The remaining notes are on the crystal's structure and ground state.", "Where the moments lie on non-metals, the gap in r²SCAN can be far narrower than a hybrid functional's.", "r²SCAN can choose the wrong magnetic order, or give one to a crystal that really has none."], "caution": "Some of these results are doubtful; see the notes after them.", "values": {"electron_mass_mₑ": 7.8, "electron_masses_by_direction_mₑ": {"at 13° from a": 5.1, "at 10° from the normal to the ab plane": 8.4, "at 22° from [110]": 14}, "electron_density_of_states_mass_mₑ": 5.3, "effective_density_of_conduction_states_at_300_K_per_cm3": 3e+20, "conduction_bottom_at": "zone-boundary point k = (0.5, −0.5, 0)", "distance_to_the_next_conduction_band_of_its_spin_eV": 0.24, "distance_to_the_conduction_bottom_of_the_other_spin_eV": 0.17, "hole_mass_mₑ": 13, "hole_masses_by_direction_mₑ": {"at 14° from b": 5.6, "at 8° from c": 21, "at 7° from the normal to the bc plane": "over 50"}, "hole_density_of_states_mass_mₑ": 9.5, "effective_density_of_valence_states_at_300_K_per_cm3": 7.4e+20, "valence_top_at": "zone-boundary point k = (0, 0.5, 0)", "distance_to_the_next_valence_band_of_its_spin_eV": 2.59, "distance_to_the_valence_top_of_the_other_spin_eV": 1.1}, "structure": {"cell": {"a": 5.064, "b": 5.317, "c": 6.039, "alpha": 100.49, "beta": 94.18, "gamma": 110.12}, "sites": [["K", "1a", 0, 0, 0], ["O", "1a", 0.0975, 0.1008, 0.5764], ["O", "1a", 0.165, 0.2906, 0.4769], ["O", "1a", 0.2859, 0.5415, 0.0207], ["O", "1a", 0.3822, 0.7212, 0.9092], ["O", "1a", 0.5131, 0.9237, 0.4208], ["O", "1a", 0.5743, 0.1047, 0.3162], ["O", "1a", 0.6487, 0.286, 0.8383], ["O", "1a", 0.731, 0.4754, 0.737]], "relaxed_in": "r²SCAN", "starting_structure": "a guess, made by putting other elements into another crystal's structure, and relaxing or resizing it with learned potentials"}, "ground_state": {"method": "r²SCAN", "program": "dft", "energy_above_hull_meV_per_atom": 14, "magnetic_order": "ferrimagnetic"}, "notes_on_the_results": {"notes": ["Holes, whose edge lies at the zone-boundary point k = (0, 0.5, 0): 5.58 mₑ at 14° from b, 21.3 at 8° from c and 82 at 7° from the normal to the bc plane, with a harmonic mean of 12.6. Their density-of-states mass, that of one band with both spins which would hold as many carriers as all their valleys do, is 9.52 mₑ. At the edge's own wavevector, the next band of its spin lies 2.68 eV lower. Among the states within 0.1 eV of the edge, that vertical distance falls to about 2.59 eV. The other spin's edge lies about 1.10 eV lower.", "HSE06 puts the valence top at zone-boundary point k = (0.5, −0.5, 0), so the holes' masses may differ from these.", "The gap of these bands, 0.28 eV, is well under HSE06's, 0.84, so their edges may be other states than the real ones, or have other shapes.", "The remaining notes are on the crystal's structure and ground state.", "The crystal's relaxation began in space group C2 with 9 atoms in the primitive cell, and didn't keep that symmetry."], "on_the_method": {"known_error": "We have no test on magnets or on bands as narrow as its electrons' and holes', whose masses depend strongly on the functional, and whose real carriers often hop as small polarons."}}, "run_times": {"this_property": ["r²SCAN single point with band energies, 5 runs (9 atoms, 252 k-points, spin-polarised): from 24 s (bands at 1 k-point) to 47 s (bands at 320 k-points) on 16 vCPUs (Intel Xeon), summing to 3.2 min.", "BoltzTraP2, band interpolation and Boltzmann transport (9 atoms, 5 bands, 464 irreducible k-points): 9 s on 4 vCPUs (AMD EPYC).", "Together these used 51 vCPU-minutes."]}}